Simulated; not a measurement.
{"formula": "Ra4SeS3", "space_group": "Cmmm", "property": "Bader charges", "method": {"name": "r²SCAN+rVV10, with Bader's analysis of the density", "program": "our DFT code", "known_error": "In our tests on over 100 crystals, our DFT code's and VASP's mean charges of an element differed by 0.01 e in the median, and by about 0.3 e at most, in perchlorates, where our DFT code's match a calculation with all the electrons."}, "notes": ["A Bader charge is not an oxidation state: in a salt it's usually smaller, and in an alloy it also counts how the atoms share the space.", "Our own script averages the atoms' charges, and gives any maximum of the density on a bond between two like atoms of a non-metal or metalloid to those atoms.", "The values leave out spin–orbit coupling.", "The remaining notes are on the crystal's structure and ground state.", "Nearly all the compounds of Ra from which the hull is built are copies of like elements' compounds, so a missing competing phase is likelier than usual.", "The gap in r²SCAN+rVV10 is typically 20 to 30% too narrow, by our tests.", "With spin–orbit coupling a gap in r²SCAN+rVV10 is usually too narrow, so it needn't be nearer the real one than the gap without."], "structure": {"cell": {"a": 9.392, "b": 13.282, "c": 4.695}, "sites": [["Ra", "4g", 0.2445, 0, 0], ["Ra", "4j", 0, 0.2473, 0.5], ["Se", "2c", 0.5, 0, 0.5], ["S", "2d", 0, 0, 0.5], ["S", "4e", 0.25, 0.25, 0]], "relaxed_in": "r²SCAN+rVV10", "starting_structure": "a guess, made by putting other elements into another crystal's structure, with its cell estimated from like compounds, by learned potentials and a fit to DFT's volumes"}, "values": {"mean_charges_e": {"Ra": 1.49, "Se": -1.46, "S": -1.5}, "mean_basin_volumes_Å3": {"Ra": 32.7, "Se": 43.5, "S": 39.5}}, "ground_state": {"method": "r²SCAN+rVV10", "program": "our DFT code", "energy_above_hull_meV_per_atom": 5, "magnetic_order": "none"}, "run_times": {"this_property": ["Our DFT code, r²SCAN+rVV10 single point with Bader charges (8 atoms, 120 k-points): 54 s on 4 vCPUs (Intel Xeon)."]}}